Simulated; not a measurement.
{"formula": "Sc3SbO7", "space_group": "Cmcm", "property": "band gap", "method": {"name": "HSE06, without phonons or spin–orbit coupling, but for the values that name the coupling", "program": "dft", "known_error": "In our tests on crystals other than halides to which it gave 4 to 6 eV, HSE06 missed 14 measured band gaps by 0.4 eV on average, nearly always too narrow, and 28 edges of absorption by as much, either way."}, "notes": ["The change that spin–orbit coupling makes to the gap is from HSE06 made self-consistent with it.", "Coordinates of k are in the reciprocal axes of the conventional cell."], "structure": {"cell": {"a": 7.085, "b": 9.989, "c": 7.111}, "sites": [["Sc", "4a", 0, 0, 0], ["Sc", "8g", 0.2328, 0.2635, 0.25], ["Sb", "4b", 0, 0.5, 0], ["O", "4c", 0, 0.1424, 0.25], ["O", "4c", 0, 0.419, 0.25], ["O", "4c", 0, 0.8712, 0.25], ["O", "16h", 0.2047, 0.3725, 0.5353]], "relaxed_in": "r²SCAN", "starting_structure": "a guess, made by putting other elements into another crystal's structure, and relaxing or resizing it with learned potentials"}, "values": {"band_gap_eV": 5.15, "gap_type": "indirect", "valence_top_at": "zone-boundary point k = (0, 1, 0)", "conduction_bottom_at": "Γ", "least_direct_gap_eV": 5.25, "least_direct_gap_at": "zone-boundary point k = (0, 1, 0)", "band_gap_with_spin_orbit_eV": 5.15, "least_direct_gap_with_spin_orbit_eV": 5.25}, "ground_state": {"method": "r²SCAN", "program": "dft", "energy_above_hull_meV_per_atom": 59, "band_gap_eV": 3.95, "band_gap_with_spin_orbit_eV": 3.95, "magnetic_order": "none"}, "run_times": {"this_property": ["HSE06 single point with band energies, 2 runs (22 atoms, 3×3×3 k-mesh): 16 s (bands at 1 k-point) and 17 s (bands at 7 k-points) on 16 vCPUs (AMD EPYC).", "HSE06+SOC single point with band energies (22 atoms, 3×3×3 k-mesh, bands at 1 k-point): 54 s on 32 vCPUs (AMD EPYC).", "Together these used 38 vCPU-minutes."]}}